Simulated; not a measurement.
{"formula": "Ta6NiRh", "space_group": "Pm-3", "property": "Bader charges", "method": {"name": "r²SCAN, with Bader's analysis of the density", "program": "our DFT code", "known_error": "In our tests on over 100 crystals, our DFT code's and VASP's mean charges of an element differed by 0.01 e in the median, and by about 0.3 e at most, in perchlorates, where our DFT code's match a calculation with all the electrons."}, "notes": ["A Bader charge is not an oxidation state: in a salt it's usually smaller, and in an alloy it also counts how the atoms share the space.", "Our own script averages the atoms' charges, and gives any maximum of the density on a bond between two like atoms of a non-metal or metalloid to those atoms.", "Electrons between the atoms, as in an electride, count as an atom's unless the density has a maximum there.", "The values leave out spin–orbit coupling."], "structure": {"cell": {"a": 5.102}, "sites": [["Ta", "6f", 0.2495, 0, 0.5], ["Ni", "1a", 0, 0, 0], ["Rh", "1b", 0.5, 0.5, 0.5]], "relaxed_in": "r²SCAN", "starting_structure": "a guess, made by putting other elements into a structure that a learned potential had relaxed, and scaling its cell"}, "values": {"mean_charges_e": {"Ta": 0.49, "Ni": -1.12, "Rh": -1.82}, "mean_basin_volumes_Å3": {"Ta": 16.1, "Ni": 15.9, "Rh": 20.3}}, "ground_state": {"method": "r²SCAN", "program": "our DFT code", "energy_above_hull_meV_per_atom": 59, "magnetic_order": "none"}, "run_times": {"this_property": ["Our DFT code, r²SCAN single point with Bader charges (8 atoms, 686 k-points): 26 s on 4 vCPUs (Intel Xeon)."]}}